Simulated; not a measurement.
{"material": "P4₂/mnm IrO₂(100) on Cmce P(010)", "family": "metals on semiconductors and insulators", "design": {"substrate": "P", "film": "IrO2", "fit": 1}, "method": "One abrupt interface between two stoichiometric slabs in vacuum, at 0 K, with the film strained to the substrate. Indices are on the axes of each space group's standard setting. Each crystal was relaxed beforehand in r²SCAN+rVV10 in VASP. The learned potential PET-MAD ranked its faces and endings, and with D3 chose the arrangement, and but for magnetic metals and some other magnets set the film's thinning and inner displacements and each slab's far face, which DFT holds as they are. r²SCAN+rVV10 in our DFT code (PAW, 480 eV, dipole correction) relaxed up to 6 Å on each side of the interface, and the same atoms of each slab alone, for up to three pairs of endings. The values are those of the pair with the highest work of separation less the cost of its two cuts, which is the potential's less what the bare slabs gain in DFT. Band edges are those of the unstrained bulk crystals in HSE06, plus any spin–orbit shift from r²SCAN in VASP, lined up by the atoms' potentials in each slab's middle, and followed to the interface along any field there.", "check_against_measurements": {"summary": "The barriers were compared with published measurements on 249 pairs, whatever face was measured and with a pair's two barriers related by its measured gap, and were 0.45 eV off for electrons and 0.53 for holes (root mean square), with the largest misses on wide gaps. Their differences between two substrates under one metal beat predicting none, though for electrons only narrowly without the gaps of over 5 eV, but those between two metals on one substrate didn't: they were 0.44 eV off against 0.38, though 70% of those measured at 0.2 eV or more had the right sign. The works were compared with those of 62 pairs, mostly from liquid drops on ceramics or glass and then raised by 28% (the median by which the solid metals' calculated surface energies exceed their liquids' measured surface tensions), and were 0.76 J/m² too high on average, most of all on nitrides, SiC and diamond, and their differences were worse than predicting none (1.04 against 0.54 J/m²). The dipole is unchecked. Where two metals' barriers were calculated to differ by 0.65 eV or more, the measured difference was typically a third of that, so a ranking of metals is the calculation's, and may not hold in real contacts. The 25 electron barriers that were calculated at 0.6 eV or less, with 1.5 eV or more for holes, were 0.5 eV too low on average. About a fifth of the library was added after this comparison: most of its magnets, ordered alloys and semimetals, every crystal of over 24 atoms, and those with Pr, Nd or a noble gas. Eleven electron barriers with those metals, seven of them Cr's, were then 0.77 eV off, or 0.43 without Cr on BN, which was 2.2 eV too low. Three more were stopped unfinished.", "properties": {"electron barrier": {"bar": "missed, with an error in a change of substrate of 0.63 eV, against a bar of 0.40 and 1.31 for predicting no change", "least_change_taken_as_resolved": "0.65 eV"}, "hole barrier": {"bar": "missed, with an error in a change of substrate of 0.80 eV, against a bar of 0.40 and 1.71 for predicting no change", "least_change_taken_as_resolved": "0.8 eV"}}, "failed": {"a barrier's change between two metals on one substrate": "an error of 0.44 eV, against a bar of 0.40 and 0.38 for predicting no change", "work of separation": "an error in a change of 1.04 J/m², against a bar of 0.45 and 0.54 for predicting no change"}}, "known_limit": "Against measurements of liquid metals on crystals with a gap, this method's works of separation did worse than predicting no change. They are those of ideal, clean faces, and can be many times the measured ones, above all on diamond, SiC and nitrides. Our DFT code often warns that a k-mesh, which is shifted off Γ, lacks the crystal's symmetry. For 107 bulk crystals with that warning, the HSE06 gaps were within 0.1 eV of VASP's. Its effect on the slabs is untested.", "warnings": ["Nothing tests how far the two crystals would react in time, or whether this interface could be grown. Other faces, endings or oxygen contents can give very different values."], "caution": "Some of these results are doubtful; see the notes after them.", "substrate": {"formula": "P", "space_group": "Cmce", "lattice_lengths_A": [3.287, 10.659, 4.484], "face": "(010)", "cells_in_the_ending": 1, "outer_planes_before_relaxing": "P₂, P₂ at 2.1 Å", "hse06_gap_eV": 0.39, "r2scan_rvv10_gap_without_spin_orbit_coupling_eV": 0.01, "spin_orbit_coupling_included": false, "bare_ionisation_energy_eV": 4.67, "bare_electron_affinity_eV": 4.27}, "film": {"formula": "IrO2", "space_group": "P4_2/mnm", "lattice_lengths_A": [4.47, 4.47, 3.159], "face": "(100)", "cells_in_the_ending": 1, "outer_planes_before_relaxing": "O, Ir at 0.9 Å, O at 1.7 Å, O at 2.2 Å", "on_the_relaxed_bare_face": "each element's outermost atom lies at a depth of 0.0 Å for O and 0.9 Å for Ir", "note": "The lattice lengths are the unstrained crystal's, and the bare levels the strained film's.", "bare_work_function_eV": 6.28}, "fit": "1 cell of IrO₂(100) on 1 of P(010), with [001] along [100], in 14.7 Å² and 38 atoms; the film is strained by +4.1% and +0.3% in the plane and −2.2% along its normal", "values": {"electron_barrier_eV": -0.05, "hole_barrier_eV": 0.44, "work_of_separation_J_per_m2": 2.57, "shortest_distance_across_A": 1.59, "interface_dipole_eV": 2.06}, "standard_errors": {"electron_barrier_eV": 0.2, "hole_barrier_eV": 0.2, "interface_dipole_eV": 0.2}, "definitions": {"electron_barrier_eV": "The substrate's conduction edge less the Fermi level.", "hole_barrier_eV": "The Fermi level less the substrate's valence edge.", "work_of_separation_J_per_m2": "The energy to part the interface into two relaxed slabs, with the film still strained.", "shortest_distance_across_A": "The shortest distance between an atom of the substrate and one of the film.", "interface_dipole_eV": "How far joining raises the film's levels against the substrate's, from where a common vacuum level puts them.", "standard_errors": "Rough allowances for tied endings, a field in a slab, charge in r²SCAN's bands or a semimetal's gap on the k-mesh. They aren't statistical, and leave out the method's own error."}, "search": ["the learned potential PET-MAD, with D3's dispersion, relaxed 32 placings, and has a work of separation of 2.57 J/m² for this one", "P ends, before relaxing and in one cell of its face, in P₂, P₂ at 2.1 Å", "IrO₂ ends, before relaxing and in one cell of its face, in O, Ir at 0.9 Å, O at 1.7 Å, O at 2.2 Å"], "other_endings": [], "bonding": "shortest distance across 1.59 Å (O–P, the film's atom first); contacts within 1.17 times their covalent radii and 0.7 Å of both atoms' shortest: O–P 6.8 per nm² at 1.59 Å, Ir–P 6.8 per nm² at 2.19 Å", "structure": {"cell_A": [[3.287, 0.0, 0.0], [0.0, 4.484, 0.0], [0.0, 0.0, 50.4]], "symbols": "P P P P P P P P P P P P P P P P P P P P O Ir O O Ir O O Ir O O Ir O O Ir O O Ir O", "substrate_atoms": 20, "positions_from_the_learned_potential_A": [[1.64, 1.89, 6.66], [3.28, 0.44, 6.66], [1.64, 2.67, 8.75], [3.28, 4.14, 8.75], [0.0, 1.85, 11.97], [1.64, 0.39, 11.97], [0.0, 2.63, 14.08], [1.64, 4.1, 14.08], [1.64, 1.85, 17.3], [0.0, 0.39, 17.3], [1.64, 2.63, 19.41], [0.0, 4.1, 19.41], [0.0, 1.85, 22.63], [1.64, 0.39, 22.63], [0.0, 2.63, 24.74], [1.64, 4.1, 24.74], [1.65, 1.21, 27.67], [0.01, 4.22, 27.86], [1.65, 2.13, 29.68], [0.01, 3.51, 29.97], [0.0, 3.15, 43.74], [1.65, 2.57, 42.8], [0.0, 1.66, 41.99], [1.65, 3.95, 41.49], [0.01, 0.28, 40.63], [1.65, 1.12, 39.79], [0.01, 3.37, 39.26], [1.65, 2.52, 38.43], [0.01, 1.65, 37.63], [1.65, 3.89, 37.04], [0.01, 0.27, 36.24], [1.65, 1.14, 35.43], [0.01, 3.38, 34.85], [1.65, 2.51, 34.05], [0.01, 1.64, 33.24], [1.65, 3.88, 32.63], [0.01, 0.25, 31.8], [1.65, 1.3, 31.02]], "relaxed_positions_A": [[1.64, 1.89, 6.66], [3.28, 0.44, 6.66], [1.64, 2.67, 8.75], [3.28, 4.14, 8.75], [0.0, 1.85, 11.97], [1.64, 0.39, 11.97], [0.0, 2.63, 14.08], [1.64, 4.1, 14.08], [1.64, 1.85, 17.3], [0.0, 0.39, 17.3], [1.64, 2.63, 19.41], [0.0, 4.1, 19.41], [0.0, 1.85, 22.63], [1.64, 0.39, 22.63], [0.0, 2.63, 24.74], [1.64, 4.1, 24.74], [1.65, 1.29, 27.76], [0.01, 4.21, 27.87], [1.65, 2.16, 29.74], [0.01, 3.55, 29.99], [0.0, 3.18, 43.76], [1.65, 2.6, 42.81], [0.0, 1.69, 42.0], [1.65, 3.98, 41.5], [0.01, 0.32, 40.64], [1.65, 1.16, 39.8], [0.01, 3.4, 39.27], [1.65, 2.55, 38.44], [0.01, 1.68, 37.64], [1.65, 3.92, 37.05], [0.01, 0.3, 36.25], [1.65, 1.16, 35.45], [0.01, 3.4, 34.89], [1.65, 2.54, 34.08], [0.01, 1.67, 33.28], [1.65, 3.93, 32.65], [0.01, 0.29, 31.81], [1.65, 1.39, 31.13]], "largest_force_eV_per_A": 0.048}, "notes_on_the_results": {"warnings": ["r²SCAN all but closes P's gap, so its edges are less sure.", "The Fermi level has reached r²SCAN's own conduction band, whose carriers hold it back, so the barriers are less sure. The edges are read just behind the relaxed atoms.", "A negative barrier's size isn't reliable, since the edges were corrected after the charge had settled, and the k-mesh misses the band's extremum. It means that there is little or no barrier, and that the other is about the gap."]}, "run_times": ["structure search with the learned potential PET-MAD and D3 (38 atoms): 98 s on 16 vCPUs (AMD EPYC).", "r²SCAN+rVV10 potentials and edges of a bulk crystal in our DFT code (4 atoms): 6 s on 16 vCPUs (AMD EPYC).", "HSE06 band edges of a bulk crystal in our DFT code (4 atoms): 7 s on 16 vCPUs (AMD EPYC).", "r²SCAN+rVV10 relaxation of a slab in our DFT code, 3 runs (18 to 38 atoms): 33 to 64 s each on 16 vCPUs (AMD EPYC).", "r²SCAN+rVV10 single point of a slab in our DFT code, 3 runs (18 to 38 atoms): 12 to 71 s each on 16 vCPUs (AMD EPYC, Intel Xeon)."]}